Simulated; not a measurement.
{"material": "Fm-3m Cs₂TeBr₆(100) on Cmc2₁ SrBi₂Ta₂O₉(100)", "family": "junctions of semiconductors and insulators", "design": {"substrate": "SrBi2Ta2O9", "film": "Cs2TeBr6", "fit": 1}, "method": "One abrupt interface between two stoichiometric slabs in vacuum, at 0 K, with the film strained to the substrate. Indices are on the axes of each space group's standard setting. Each crystal was relaxed beforehand in r²SCAN+rVV10 in VASP. The learned potential PET-MAD ranked its faces and endings, and with D3 chose the arrangement, and but for magnetic metals and some other magnets set the film's thinning and inner displacements and each slab's far face, which DFT holds as they are. r²SCAN+rVV10 in our DFT code (PAW, 480 eV, dipole correction) relaxed up to 6 Å on each side of the interface, and the same atoms of each slab alone, for up to three pairs of endings. The values are those of the pair with the highest work of separation less the cost of its two cuts, which is the potential's less what the bare slabs gain in DFT. Band edges are those of the unstrained bulk crystals in HSE06, plus any spin–orbit shift from r²SCAN in VASP, lined up by the atoms' potentials in each slab's middle, and followed to the interface along any field there.", "check_against_measurements": {"summary": "The valence offsets were compared with published measurements on 103 pairs, whatever face was measured, and the conduction offsets on 40, many of them derived from measured gaps. They were 0.91 and 0.93 eV off (root mean square). Half of the valence offsets were within 0.38 eV, but 19 missed by over 1 eV, and the worst by 3.9 eV. Sorted afterwards, those with a face that is said to be made neutral by a partly filled plane, or with a warning of a field, did no better than predicting no change, and those with a gap of over 6 eV were about 1.2 eV off. The work and the dipole are unchecked. About a fifth of the library was added after this comparison: most of its magnets, ordered alloys and semimetals, every crystal of over 24 atoms, and those with Pr, Nd or a noble gas.", "properties": {"valence offset": {"bar": "missed, with a mean error in a change of 0.92 eV, against a bar of 0.35 and 1.76 for predicting no change", "least_change_taken_as_resolved": "0.95 eV"}, "conduction offset": {"bar": "missed, with a mean error in a change of 0.70 eV, against a bar of 0.35 and 1.42 for predicting no change", "least_change_taken_as_resolved": "0.95 eV"}}}, "known_limit": "Our DFT code often warns that a k-mesh, which is shifted off Γ, lacks the crystal's symmetry. For 107 bulk crystals with that warning, the HSE06 gaps were within 0.1 eV of VASP's. Its effect on the slabs is untested.", "warnings": ["Only those faces of SrBi₂Ta₂O₉ that have small cells were tried, so it may have one of lower energy.", "Nothing tests how far the two crystals would react in time, or whether this interface could be grown. Other faces, endings or oxygen contents can give very different values."], "caution": "Some of these results are doubtful; see the notes after them.", "substrate": {"formula": "SrBi2Ta2O9", "space_group": "Cmc2_1", "lattice_lengths_A": [24.755, 5.533, 5.518], "face": "(100)", "cells_in_the_ending": 1, "outer_planes_before_relaxing": "O₂, Bi₂ at 1.3 Å, O₂ at 2.3 Å (the cut goes through a plane of O₄, and leaves it partly filled, with O₂)", "on_the_relaxed_bare_face": "each element's outermost atom lies at a depth of 0.0 Å for O, 1.1 Å for Bi, 4.2 Å for Ta and 6.3 Å for Sr", "hse06_gap_eV": 3.74, "r2scan_rvv10_gap_without_spin_orbit_coupling_eV": 2.9, "spin_orbit_coupling_included": true, "bare_ionisation_energy_eV": 8.62, "bare_electron_affinity_eV": 4.89}, "film": {"formula": "Cs2TeBr6", "space_group": "Fm-3m", "lattice_lengths_A": [10.878, 10.878, 10.878], "face": "(100)", "cells_in_the_ending": 1, "outer_planes_before_relaxing": "CsBr, TeBr₄ at 2.7 Å (the cut goes through a plane of Cs₂Br₂, and leaves it partly filled, with CsBr)", "on_the_relaxed_bare_face": "each element's outermost atom lies at a depth of 0.0 Å for Br, 0.5 Å for Cs and 2.7 Å for Te", "note": "The lattice lengths are the unstrained crystal's, and the bare levels the strained film's.", "hse06_gap_eV": 2.44, "r2scan_rvv10_gap_without_spin_orbit_coupling_eV": 2.11, "spin_orbit_coupling_included": true, "bare_ionisation_energy_eV": 5.51, "bare_electron_affinity_eV": 3.08}, "fit": "1 cell of Cs₂TeBr₆(100) on 2 of SrBi₂Ta₂O₉(100), with [01-1] along [01-1], in 61.1 Å² and 148 atoms; the film is strained by +1.7% and +1.5% in the plane and −1.5% along its normal", "values": {"valence_offset_eV": 1.4, "conduction_offset_eV": 0.1, "work_of_separation_J_per_m2": 0.3, "shortest_distance_across_A": 2.83, "interface_dipole_eV": -1.71, "alignment": "between types I and II, as the two conduction edges are nearly level"}, "standard_errors": {}, "definitions": {"valence_offset_eV": "The film's valence edge less the substrate's.", "conduction_offset_eV": "The film's conduction edge less the substrate's.", "work_of_separation_J_per_m2": "The energy to part the interface into two relaxed slabs, with the film still strained.", "shortest_distance_across_A": "The shortest distance between an atom of the substrate and one of the film.", "interface_dipole_eV": "How far joining raises the film's levels against the substrate's, from where a common vacuum level puts them."}, "search": ["the learned potential PET-MAD, with D3's dispersion, relaxed 32 placings, and has a work of separation of 0.28 J/m² for this one", "SrBi₂Ta₂O₉ ends, before relaxing and in one cell of its face, in O₂, Bi₂ at 1.3 Å, O₂ at 2.3 Å (the cut goes through a plane of O₄, and leaves it partly filled, with O₂)", "Cs₂TeBr₆ ends, before relaxing and in one cell of its face, in CsBr, TeBr₄ at 2.7 Å (the cut goes through a plane of Cs₂Br₂, and leaves it partly filled, with CsBr)"], "other_endings": [], "bonding": "shortest distance across 2.83 Å (Cs–O, the film's atom first); contacts within 1.17 times their covalent radii and 0.7 Å of both atoms' shortest: Cs–O 3.3 per nm² at 2.83–3.01 Å", "structure": {"cell_A": [[5.518, 5.533, 0.0], [-5.518, 5.533, 0.0], [0.0, 0.0, 64.0]], "symbols": "O O Bi Bi O O Ta Ta O O O O Sr Sr O O O O O O Ta Ta O O Bi Bi O O O O Bi Bi O O Ta Ta O O O O Sr Sr O O O O Ta Ta O O O O Bi Bi O O O O Bi Bi O O Ta Ta O O O O Sr Sr O O O O O O Ta Ta O O Bi Bi O O O O Bi Bi O O Ta Ta O O O O Sr Sr O O O O Ta Ta O O O O Bi Bi O O Cs Br Te Br Br Br Br Br Cs Cs Br Te Br Br Br Br Br Cs Cs Br Te Br Br Br Br Br Cs Cs Br Te Br Br Br Br Br Cs", "substrate_atoms": 112, "positions_from_the_learned_potential_A": [[-4.12, 5.88, 7.78], [4.15, 5.21, 7.78], [-0.22, 6.48, 8.89], [2.54, 4.6, 8.87], [-2.65, 6.31, 10.19], [0.11, 4.76, 10.19], [-2.68, 6.89, 11.99], [0.07, 4.18, 11.99], [-1.22, 8.24, 11.93], [1.53, 2.82, 11.93], [-4.07, 5.57, 12.45], [4.2, 5.49, 12.45], [2.79, 4.14, 14.06], [0.03, 1.39, 14.06], [0.13, 3.92, 14.06], [-2.63, 7.14, 14.06], [4.17, 5.45, 15.78], [-4.11, 5.62, 15.78], [1.6, 2.88, 16.17], [-1.15, 8.18, 16.17], [0.07, 4.16, 16.17], [-2.69, 6.91, 16.17], [0.15, 4.5, 18.01], [-2.61, 6.57, 18.01], [2.55, 4.32, 19.01], [-0.21, 6.75, 19.01], [1.3, 2.82, 20.22], [-1.46, 8.25, 20.22], [4.06, 5.48, 20.29], [-4.22, 5.59, 20.29], [-0.21, 9.52, 21.5], [-2.97, 7.08, 21.5], [2.91, 3.8, 22.49], [0.15, 1.73, 22.49], [2.83, 4.14, 24.34], [0.07, 1.39, 24.34], [4.36, 5.42, 24.34], [-3.91, 5.65, 24.34], [1.41, 2.85, 24.73], [-1.35, 8.22, 24.73], [-2.73, 6.91, 26.44], [0.03, 4.16, 26.44], [0.13, 1.16, 26.44], [2.89, 4.38, 26.44], [-1.32, 8.25, 28.07], [1.45, 2.81, 28.07], [0.09, 1.43, 28.51], [2.87, 4.14, 28.5], [-3.99, 5.59, 28.6], [4.29, 5.5, 28.57], [0.09, 2.07, 30.31], [2.91, 3.61, 30.32], [-2.75, 7.3, 31.43], [0.16, 8.99, 31.86], [-1.31, 7.88, 32.78], [1.49, 2.9, 32.59], [1.39, 5.88, 7.78], [-1.36, 5.21, 7.78], [-0.22, 0.95, 8.89], [-2.98, 4.6, 8.87], [2.87, 6.31, 10.19], [0.11, 10.29, 10.19], [2.83, 6.89, 11.99], [0.07, 9.71, 11.99], [-1.22, 2.71, 11.93], [1.53, 8.35, 11.93], [1.44, 5.57, 12.45], [-1.31, 5.49, 12.45], [-2.73, 4.14, 14.06], [0.03, 6.92, 14.06], [0.13, 9.46, 14.06], [2.89, 7.14, 14.06], [-1.35, 5.45, 15.78], [1.41, 5.62, 15.78], [1.6, 8.42, 16.17], [-1.15, 2.65, 16.17], [0.07, 9.69, 16.17], [2.83, 6.91, 16.17], [0.15, 10.03, 18.01], [2.91, 6.57, 18.01], [-2.97, 4.32, 19.01], [-0.21, 1.22, 19.01], [1.3, 8.35, 20.22], [-1.46, 2.71, 20.22], [-1.46, 5.48, 20.29], [1.3, 5.59, 20.29], [-0.21, 3.98, 21.5], [2.55, 7.08, 21.5], [-2.61, 3.8, 22.49], [0.15, 7.27, 22.49], [-2.69, 4.14, 24.34], [0.07, 6.93, 24.34], [-1.15, 5.42, 24.34], [1.6, 5.65, 24.34], [1.41, 8.38, 24.73], [-1.35, 2.68, 24.73], [2.79, 6.91, 26.44], [0.03, 9.69, 26.44], [0.13, 6.69, 26.44], [-2.63, 4.38, 26.44], [-1.32, 2.73, 28.06], [1.42, 8.34, 28.07], [0.08, 6.93, 28.54], [-2.7, 4.1, 28.55], [1.53, 5.56, 28.56], [-1.23, 5.46, 28.58], [0.05, 7.38, 30.35], [-2.73, 3.53, 30.33], [3.25, 7.46, 31.81], [0.26, 4.01, 31.38], [-1.25, 3.49, 32.66], [1.55, 7.89, 32.87], [2.47, 8.45, 55.75], [-0.3, 5.69, 56.22], [-0.29, 5.69, 53.48], [-0.28, 8.41, 53.42], [-0.3, 2.97, 53.42], [-3.01, 5.67, 53.42], [2.42, 5.7, 53.42], [-0.29, 5.69, 50.77], [2.47, 2.92, 50.77], [2.47, 8.45, 50.7], [5.22, 5.69, 50.76], [5.22, 5.69, 48.05], [-0.3, 2.88, 48.05], [-0.28, 8.5, 48.05], [2.51, 5.68, 48.05], [-3.09, 5.71, 48.05], [5.23, 5.69, 45.34], [2.46, 8.46, 45.37], [2.46, 2.92, 45.37], [-0.29, 5.69, 45.4], [-0.29, 5.69, 42.69], [-0.3, 8.41, 42.69], [-0.28, 2.96, 42.69], [-3.01, 5.68, 42.69], [2.43, 5.71, 42.69], [-0.3, 5.68, 39.98], [2.47, 2.93, 40.04], [2.49, 8.46, 40.0], [5.26, 5.72, 39.92], [5.23, 5.68, 37.28], [-0.31, 2.84, 37.39], [-0.24, 8.51, 37.48], [2.53, 5.72, 37.44], [-3.11, 5.63, 37.37], [5.15, 5.62, 34.31], [2.55, 2.95, 35.22]], "relaxed_positions_A": [[-4.12, 5.88, 7.78], [4.15, 5.21, 7.78], [-0.22, 6.48, 8.89], [2.54, 4.6, 8.87], [-2.65, 6.31, 10.19], [0.11, 4.76, 10.19], [-2.68, 6.89, 11.99], [0.07, 4.18, 11.99], [-1.22, 8.24, 11.93], [1.53, 2.82, 11.93], [-4.07, 5.57, 12.45], [4.2, 5.49, 12.45], [2.79, 4.14, 14.06], [0.03, 1.39, 14.06], [0.13, 3.92, 14.06], [-2.63, 7.14, 14.06], [4.17, 5.45, 15.78], [-4.11, 5.62, 15.78], [1.6, 2.88, 16.17], [-1.15, 8.18, 16.17], [0.07, 4.16, 16.17], [-2.69, 6.91, 16.17], [0.15, 4.5, 18.01], [-2.61, 6.57, 18.01], [2.55, 4.32, 19.01], [-0.21, 6.75, 19.01], [1.3, 2.82, 20.22], [-1.46, 8.25, 20.22], [4.06, 5.48, 20.29], [-4.22, 5.59, 20.29], [-0.21, 9.52, 21.5], [-2.97, 7.08, 21.5], [2.91, 3.8, 22.49], [0.15, 1.73, 22.49], [2.83, 4.14, 24.34], [0.07, 1.39, 24.34], [4.36, 5.42, 24.34], [-3.91, 5.65, 24.34], [1.41, 2.85, 24.73], [-1.35, 8.22, 24.73], [-2.73, 6.91, 26.44], [0.03, 4.16, 26.44], [0.13, 1.16, 26.44], [2.89, 4.38, 26.44], [-1.32, 8.25, 28.07], [1.45, 2.81, 28.08], [0.09, 1.43, 28.51], [2.87, 4.14, 28.5], [-3.99, 5.59, 28.6], [4.29, 5.51, 28.57], [0.09, 2.07, 30.31], [2.91, 3.6, 30.32], [-2.73, 7.28, 31.43], [0.17, 9.0, 31.86], [-1.3, 7.9, 32.77], [1.5, 2.86, 32.59], [1.39, 5.88, 7.78], [-1.36, 5.21, 7.78], [-0.22, 0.95, 8.89], [-2.98, 4.6, 8.87], [2.87, 6.31, 10.19], [0.11, 10.29, 10.19], [2.83, 6.89, 11.99], [0.07, 9.71, 11.99], [-1.22, 2.71, 11.93], [1.53, 8.35, 11.93], [1.44, 5.57, 12.45], [-1.31, 5.49, 12.45], [-2.73, 4.14, 14.06], [0.03, 6.92, 14.06], [0.13, 9.46, 14.06], [2.89, 7.14, 14.06], [-1.35, 5.45, 15.78], [1.41, 5.62, 15.78], [1.6, 8.42, 16.17], [-1.15, 2.65, 16.17], [0.07, 9.69, 16.17], [2.83, 6.91, 16.17], [0.15, 10.03, 18.01], [2.91, 6.57, 18.01], [-2.97, 4.32, 19.01], [-0.21, 1.22, 19.01], [1.3, 8.35, 20.22], [-1.46, 2.71, 20.22], [-1.46, 5.48, 20.29], [1.3, 5.59, 20.29], [-0.21, 3.98, 21.5], [2.55, 7.08, 21.5], [-2.61, 3.8, 22.49], [0.15, 7.27, 22.49], [-2.69, 4.14, 24.34], [0.07, 6.93, 24.34], [-1.15, 5.42, 24.34], [1.6, 5.65, 24.34], [1.41, 8.38, 24.73], [-1.35, 2.68, 24.73], [2.79, 6.91, 26.44], [0.03, 9.69, 26.44], [0.13, 6.69, 26.44], [-2.63, 4.38, 26.44], [-1.33, 2.73, 28.07], [1.42, 8.34, 28.07], [0.08, 6.94, 28.53], [-2.69, 4.11, 28.54], [1.53, 5.57, 28.57], [-1.24, 5.47, 28.58], [0.04, 7.4, 30.34], [-2.73, 3.53, 30.33], [3.24, 7.46, 31.8], [0.28, 3.99, 31.39], [-1.25, 3.48, 32.66], [1.56, 7.91, 32.87], [2.48, 8.45, 55.74], [-0.29, 5.69, 56.2], [-0.28, 5.68, 53.46], [-0.27, 8.4, 53.4], [-0.29, 2.96, 53.4], [-3.0, 5.67, 53.4], [2.43, 5.69, 53.4], [-0.28, 5.68, 50.75], [2.48, 2.92, 50.75], [2.48, 8.45, 50.68], [5.23, 5.68, 50.74], [5.23, 5.68, 48.03], [-0.3, 2.88, 48.03], [-0.27, 8.49, 48.03], [2.51, 5.67, 48.03], [-3.08, 5.7, 48.03], [5.23, 5.69, 45.32], [2.47, 8.46, 45.35], [2.47, 2.92, 45.35], [-0.28, 5.69, 45.38], [-0.29, 5.68, 42.67], [-0.3, 8.41, 42.67], [-0.27, 2.96, 42.67], [-3.0, 5.67, 42.67], [2.44, 5.7, 42.67], [-0.29, 5.68, 39.97], [2.48, 2.92, 40.0], [2.49, 8.46, 39.98], [5.26, 5.71, 39.93], [5.23, 5.68, 37.29], [-0.32, 2.85, 37.38], [-0.23, 8.5, 37.46], [2.52, 5.72, 37.44], [-3.09, 5.64, 37.37], [5.13, 5.62, 34.34], [2.55, 2.94, 35.21]], "largest_force_eV_per_A": 0.062}, "notes_on_the_results": {"warnings": ["SrBi₂Ta₂O₉'s bare levels, and so the dipole, are those of its partly filled plane, and may be far from a real surface's. So may the line-up, where the crystals hardly bond.", "Cs₂TeBr₆'s bare levels, and so the dipole, are those of its partly filled plane, and may be far from a real surface's. So may the line-up, where the crystals hardly bond."]}, "run_times": ["structure search with the learned potential PET-MAD and D3 (148 atoms): 745 s on 16 vCPUs (AMD EPYC).", "r²SCAN+rVV10 potentials and edges of a bulk crystal in our DFT code, 2 runs (9 to 28 atoms): 5 to 16 s each on 16 vCPUs (AMD EPYC).", "HSE06 band edges of a bulk crystal in our DFT code (28 atoms): 33 s on 60 vCPUs (AMD EPYC).", "HSE06 band edges of a bulk crystal in our DFT code (9 atoms): 14 s on 16 vCPUs (AMD EPYC).", "r²SCAN+rVV10 relaxation of a slab in our DFT code, 3 runs (36 to 148 atoms): 15 to 167 s each on 16 vCPUs (AMD EPYC, Intel Xeon).", "r²SCAN+rVV10 single point of a slab in our DFT code, 3 runs (36 to 148 atoms): 33 to 482 s each on 16 vCPUs (AMD EPYC, Intel Xeon)."]}